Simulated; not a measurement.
{"formula": "RaPH", "space_group": "R3m", "property": "band gap", "method": {"name": "HSE06, without phonons or spin–orbit coupling, but for the values that name the coupling", "program": "dft", "known_error": "In our tests on 150 semiconductors to which it gave 1 to 4 eV, HSE06 missed the measured gap by 0.3 eV on average, and was up to about 1 eV too narrow in ionic ones."}, "notes": ["The change that spin–orbit coupling makes to the gap is from HSE06 made self-consistent with it.", "In our tests on 16 gaps under 4 eV, HSE06 with the coupling was 0.2 eV narrower than measured on average, and it can be 1 eV narrower in an ionic crystal.", "Coordinates of k are in the reciprocal axes of the conventional cell.", "The remaining notes are on the crystal's structure and ground state.", "Nearly all the compounds of Ra from which the hull is built are copies of like elements' compounds, so a missing competing phase is likelier than usual."], "structure": {"cell": {"a": 5.066, "c": 10.81}, "sites": [["Ra", "3a", 0, 0, 0], ["P", "3a", 0, 0, 0.4957], ["H", "3a", 0, 0, 0.3622]], "relaxed_in": "r²SCAN+rVV10", "starting_structure": "a guess, made by putting other elements into another crystal's structure, with its cell estimated from like compounds, by learned potentials and a fit to DFT's volumes"}, "values": {"band_gap_eV": 1.7, "gap_type": "indirect", "valence_top_at": "Γ", "conduction_bottom_at": "zone-boundary point k = (0, 0.5, 1)", "least_direct_gap_eV": 1.98, "least_direct_gap_at": "zone-boundary point k = (0, 0.5, 1)", "band_gap_with_spin_orbit_eV": 1.61, "least_direct_gap_with_spin_orbit_eV": 1.78}, "ground_state": {"method": "r²SCAN+rVV10", "program": "dft", "energy_above_hull_meV_per_atom": 0, "band_gap_eV": 1.23, "band_gap_with_spin_orbit_eV": 1.16, "magnetic_order": "none"}, "run_times": {"this_property": ["HSE06 single point (3 atoms, 6×6×6 k-mesh): 12 s on 16 vCPUs (Intel Xeon).", "HSE06 single point with band energies (3 atoms, 50 k-points, bands at 1 k-point): 6 s on 16 vCPUs (Intel Xeon).", "HSE06+SOC single point with band energies (3 atoms, 50 k-points, bands at 1 k-point): 87 s on 16 vCPUs (Intel Xeon).", "Together these used 28 vCPU-minutes."]}}